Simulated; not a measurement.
{"material": "P-4m2 CdZnTe₂(112) [zincblende (110)] on Ia-3 Gd₂O₃(110)", "family": "junctions of semiconductors and insulators", "design": {"substrate": "Gd2O3", "film": "CdZnTe2", "fit": 1}, "method": "One abrupt interface between two stoichiometric slabs in vacuum, at 0 K, with the film strained to the substrate. Indices are on the axes of each space group's standard setting. Each crystal was relaxed beforehand in r²SCAN+rVV10 in VASP. The learned potential PET-MAD ranked its faces and endings, and with D3 chose the arrangement, and but for magnetic metals and some other magnets set the film's thinning and inner displacements and each slab's far face, which DFT holds as they are. r²SCAN+rVV10 in our DFT code (PAW, 480 eV, dipole correction) relaxed up to 6 Å on each side of the interface, and the same atoms of each slab alone, for up to three pairs of endings. The values are those of the pair with the highest work of separation less the cost of its two cuts, which is the potential's less what the bare slabs gain in DFT. Band edges are those of the unstrained bulk crystals in HSE06, plus any spin–orbit shift from r²SCAN in VASP, lined up by the atoms' potentials in each slab's middle, and followed to the interface along any field there.", "check_against_measurements": {"summary": "The valence offsets were compared with published measurements on 103 pairs, whatever face was measured, and the conduction offsets on 40, many of them derived from measured gaps. They were 0.91 and 0.93 eV off (root mean square). Half of the valence offsets were within 0.38 eV, but 19 missed by over 1 eV, and the worst by 3.9 eV. Sorted afterwards, those with a face that is said to be made neutral by a partly filled plane, or with a warning of a field, did no better than predicting no change, and those with a gap of over 6 eV were about 1.2 eV off. The work and the dipole are unchecked. About a fifth of the library was added after this comparison: most of its magnets, ordered alloys and semimetals, every crystal of over 24 atoms, and those with Pr, Nd or a noble gas.", "properties": {"valence offset": {"bar": "missed, with a mean error in a change of 0.92 eV, against a bar of 0.35 and 1.76 for predicting no change", "least_change_taken_as_resolved": "0.95 eV"}, "conduction offset": {"bar": "missed, with a mean error in a change of 0.70 eV, against a bar of 0.35 and 1.42 for predicting no change", "least_change_taken_as_resolved": "0.95 eV"}}}, "known_limit": "Where our DFT code holds a lanthanide's 4f shell in the core, it uses pslibrary's PAW files with an added f projector. That projector was set by agreement with VASP, so a repeat in VASP isn't wholly independent.", "warnings": ["The 4f electrons of Gd are held in the core, as for a trivalent atom, by pslibrary's PAW files with an added f projector that was set by agreement with VASP.", "Only those faces of Gd₂O₃ that have small cells were tried, so it may have one of lower energy.", "CdZnTe₂ is a small ordered cell, which stands for a crystal whose mixed atoms are usually disordered. Its gap and band edges may differ from a random one's by a few tenths of an eV.", "Nothing tests how far the two crystals would react in time, or whether this interface could be grown. Other faces, endings or oxygen contents can give very different values."], "substrate": {"formula": "Gd2O3", "space_group": "Ia-3", "lattice_lengths_A": [10.717, 10.717, 10.717], "face": "(110)", "cells_in_the_ending": 1, "outer_planes_before_relaxing": "Gd₃O₃, GdO₃ at 0.4 Å, GdO₃ at 1.9 Å, Gd₃O₂ at 2.2 Å", "on_the_relaxed_bare_face": "each element's outermost atom lies at a depth of 0.0 Å for O and 0.0 Å for Gd", "hse06_gap_eV": 5.39, "r2scan_rvv10_gap_without_spin_orbit_coupling_eV": 4.34, "spin_orbit_coupling_included": true, "bare_ionisation_energy_eV": 5.69, "bare_electron_affinity_eV": 0.29}, "film": {"formula": "CdZnTe2", "space_group": "P-4m2", "lattice_lengths_A": [4.431, 4.431, 6.381], "face": "(112)", "cells_in_the_ending": 1, "outer_planes_before_relaxing": "CdZnTe₂, CdZnTe₂ at 2.3 Å", "on_the_relaxed_bare_face": "each element's outermost atom lies at a depth of 0.0 Å for Te, 0.9 Å for Cd and 0.9 Å for Zn", "note": "The lattice lengths are the unstrained crystal's, and the bare levels the strained film's.", "hse06_gap_eV": 1.53, "r2scan_rvv10_gap_without_spin_orbit_coupling_eV": 1.36, "spin_orbit_coupling_included": true, "bare_ionisation_energy_eV": 5.34, "bare_electron_affinity_eV": 3.81}, "fit": "3 cells of CdZnTe₂(112) on 2 of Gd₂O₃(110), with [20-1] along [001], in 162.4 Å² and 320 atoms; the film is strained by −1.2% and −2.1% in the plane and +1.5% along its normal", "values": {"valence_offset_eV": 2.16, "conduction_offset_eV": -1.7, "work_of_separation_J_per_m2": 0.59, "shortest_distance_across_A": 1.97, "interface_dipole_eV": 1.81, "alignment": "straddling (type I), with the lower conduction edge in CdZnTe₂ and the higher valence edge in CdZnTe₂"}, "standard_errors": {}, "definitions": {"valence_offset_eV": "The film's valence edge less the substrate's.", "conduction_offset_eV": "The film's conduction edge less the substrate's.", "work_of_separation_J_per_m2": "The energy to part the interface into two relaxed slabs, with the film still strained.", "shortest_distance_across_A": "The shortest distance between an atom of the substrate and one of the film.", "interface_dipole_eV": "How far joining raises the film's levels against the substrate's, from where a common vacuum level puts them."}, "search": ["the learned potential PET-MAD, with D3's dispersion, relaxed 64 placings of 2 pairs of endings, and has a work of separation of 0.63 J/m² for this one", "Gd₂O₃ ends, before relaxing and in one cell of its face, in Gd₃O₃, GdO₃ at 0.4 Å, GdO₃ at 1.9 Å, Gd₃O₂ at 2.2 Å", "CdZnTe₂ ends, before relaxing and in one cell of its face, in CdZnTe₂, CdZnTe₂ at 2.3 Å", "CdZnTe₂'s indices are on its ordered cell's axes, and its (112) is the (110) face of its parent zincblende", "the potential has no spin, and was given Y in place of Gd"], "other_endings": ["in the same DFT with Gd₂O₃ ending in GdO₃, Gd₃O₂ at 0.4 Å, O at 0.6 Å, Gd₃O₃ at 2.1 Å, which ranks 0.07 J/m² behind: valence offset +1.91 eV, conduction offset −1.95 eV, dipole +1.36 eV and work of separation 0.52 J/m², with a bare ionisation energy of 5.90 eV for Gd₂O₃ and Zn–O nearest across (its joined cell's furthest atom, of Zn, moved 1.06 Å)"], "bonding": "shortest distance across 1.97 Å (Zn–O, the film's atom first); contacts within 1.17 times their covalent radii and 0.7 Å of both atoms' shortest: Zn–O 1.2 per nm² at 1.97–2.01 Å, Cd–O 1.8 per nm² at 2.19–2.32 Å, Te–Gd 5.5 per nm² at 3.10–3.83 Å, Cd–Gd 0.6 per nm² at 3.53 Å", "structure": {"cell_A": [[6.187, 8.75, 0.0], [-12.375, 8.75, 0.0], [0.0, 0.0, 53.76]], "symbols": "O Gd O O Gd Gd O O Gd O Gd O O O Gd Gd O O O Gd O Gd O O Gd Gd O O Gd O Gd O O O Gd Gd O O O Gd O Gd O O Gd Gd O O Gd O Gd O O O Gd Gd O O O Gd O Gd O O Gd Gd O O Gd O Gd O O O Gd Gd O O O Gd O Gd O O Gd Gd O O Gd O Gd O O O Gd Gd O O O Gd O Gd O O Gd Gd O O Gd O Gd O O O Gd Gd O O O Gd O Gd O O Gd Gd O O Gd O Gd O O O Gd Gd O O O Gd O Gd O O Gd Gd O O Gd O Gd O O O Gd Gd O O O Gd O Gd O O Gd Gd O O Gd O Gd O O O Gd Gd O O O Gd O Gd O O Gd Gd O O Gd O Gd O O O Gd Gd O O O Gd Te Cd Zn Te Te Cd Zn Te Te Cd Zn Te Te Cd Zn Te Te Cd Zn Te Te Cd Zn Te Te Cd Zn Te Te Cd Zn Te Te Cd Zn Te Te Cd Zn Te Te Cd Zn Te Te Cd Zn Te Te Cd Zn Te Te Cd Zn Te Te Cd Zn Te Te Cd Zn Te Te Cd Zn Te Te Cd Zn Te Te Cd Zn Te Te Cd Zn Te Te Cd Zn Te Te Cd Zn Te Te Cd Zn Te Te Cd Zn Te Te Cd Zn Te Te Cd Zn Te Te Cd Zn Te Te Cd Zn Te Te Cd Zn Te Te Cd Zn Te", "substrate_atoms": 200, "positions_from_the_learned_potential_A": [[0.88, 4.3, 6.78], [-8.03, 8.96, 6.98], [-8.52, 11.08, 6.85], [-5.66, 14.73, 7.02], [1.56, 2.26, 7.16], [4.66, 6.6, 7.17], [2.48, 7.08, 7.06], [-3.74, 10.77, 7.36], [-1.24, 4.23, 7.32], [-10.09, 8.77, 7.38], [1.75, 5.41, 8.48], [5.31, 7.93, 8.69], [-7.05, 9.6, 8.77], [-8.29, 14.04, 8.75], [-7.91, 11.79, 8.86], [-1.75, 7.35, 8.77], [-5.69, 12.17, 8.99], [2.13, 3.16, 9.06], [-0.47, 5.47, 9.0], [-4.81, 10.03, 9.09], [-0.74, 8.64, 10.4], [4.43, 6.73, 10.53], [2.1, 6.54, 10.48], [-0.47, 2.34, 10.66], [-1.54, 4.38, 10.74], [-7.74, 8.75, 10.75], [-5.71, 15.17, 10.8], [-8.28, 10.97, 10.98], [-10.62, 10.79, 10.97], [-5.44, 8.83, 11.06], [-1.35, 7.52, 12.34], [-5.7, 12.02, 12.41], [-8.27, 14.39, 12.43], [-0.49, 5.32, 12.51], [1.74, 5.74, 12.58], [-4.45, 10.12, 12.58], [2.08, 3.5, 12.65], [0.86, 7.94, 12.73], [-11.52, 9.57, 12.74], [-7.93, 12.17, 12.82], [3.95, 8.74, 14.15], [-4.83, 13.26, 14.24], [-2.35, 6.8, 14.25], [-8.54, 10.62, 14.38], [-7.73, 15.31, 14.47], [1.55, 2.19, 14.47], [-0.74, 2.5, 14.57], [2.35, 6.32, 14.7], [1.74, 8.61, 14.71], [-7.04, 13.13, 14.79], [-4.45, 9.71, 16.13], [2.24, 3.55, 16.2], [-0.86, 5.19, 16.21], [-11.36, 9.63, 16.3], [-1.74, 7.38, 16.37], [-7.93, 11.76, 16.37], [0.49, 7.81, 16.44], [5.18, 7.49, 16.52], [-6.68, 9.86, 16.53], [1.35, 5.61, 16.61], [-6.93, 13.05, 17.94], [1.35, 2.32, 18.02], [-4.1, 10.89, 18.04], [2.6, 6.7, 18.17], [-7.73, 8.75, 18.26], [-1.55, 4.38, 18.26], [-8.79, 10.8, 18.36], [-2.08, 6.61, 18.49], [-7.54, 15.18, 18.5], [0.74, 4.45, 18.58], [-7.54, 11.92, 19.88], [0.46, 7.65, 19.94], [-11.36, 9.97, 19.96], [-6.66, 9.71, 20.0], [-4.47, 10.14, 20.13], [1.78, 5.74, 20.1], [5.21, 7.88, 20.17], [-5.31, 12.33, 20.36], [-8.42, 13.97, 20.22], [-1.77, 7.84, 20.3], [1.02, 4.3, 21.71], [-7.9, 8.84, 21.69], [-8.62, 11.08, 21.66], [-5.42, 14.98, 21.98], [-10.83, 10.87, 21.98], [4.62, 6.61, 22.02], [2.36, 6.88, 22.06], [-3.85, 10.73, 22.3], [-1.3, 4.32, 22.22], [-10.12, 8.71, 22.33], [1.83, 5.27, 23.5], [5.4, 8.13, 23.52], [-6.82, 9.72, 23.33], [-8.3, 13.66, 23.2], [-7.95, 11.64, 23.69], [-1.73, 7.39, 23.7], [-5.67, 12.08, 24.19], [-10.23, 11.52, 24.1], [-0.28, 5.82, 23.79], [-4.87, 9.92, 24.01], [-2.22, 13.05, 6.78], [1.25, 8.96, 6.98], [0.76, 11.08, 6.85], [-2.57, 5.98, 7.02], [-1.53, 11.01, 7.16], [-4.62, 6.6, 7.17], [-6.8, 7.08, 7.06], [-0.64, 2.02, 7.36], [-4.33, 12.98, 7.32], [-0.81, 8.77, 7.38], [-7.53, 5.41, 8.48], [-3.97, 7.93, 8.69], [2.23, 9.6, 8.77], [-5.19, 5.29, 8.75], [1.38, 11.79, 8.86], [-4.84, 16.1, 8.77], [-2.6, 3.42, 8.99], [-0.96, 11.91, 9.06], [-3.56, 14.22, 9.0], [-1.72, 1.28, 9.09], [-10.02, 8.64, 10.4], [-4.85, 6.73, 10.53], [-7.18, 6.54, 10.48], [-3.56, 11.09, 10.66], [-4.63, 13.13, 10.74], [1.54, 8.75, 10.75], [-2.62, 6.42, 10.8], [1.0, 10.97, 10.98], [-1.34, 10.79, 10.97], [3.84, 8.83, 11.06], [-10.63, 7.52, 12.34], [-2.6, 3.27, 12.41], [-5.18, 5.64, 12.43], [-3.58, 14.07, 12.51], [-7.54, 5.74, 12.58], [-1.35, 1.37, 12.58], [-1.01, 12.25, 12.65], [-8.43, 7.94, 12.73], [-2.24, 9.57, 12.74], [-4.83, 3.42, 12.82], [-5.33, 8.74, 14.15], [-1.74, 4.51, 14.24], [-5.45, 15.55, 14.25], [0.74, 10.62, 14.38], [-4.64, 6.56, 14.47], [-1.55, 10.94, 14.47], [-3.83, 11.25, 14.57], [-6.93, 6.32, 14.7], [-7.54, 8.61, 14.71], [-3.95, 4.38, 14.79], [-1.35, 0.96, 16.13], [-0.86, 12.3, 16.2], [-3.95, 13.94, 16.21], [-2.08, 9.63, 16.3], [-4.83, 16.13, 16.37], [1.35, 11.76, 16.37], [-8.79, 7.81, 16.44], [-4.1, 7.49, 16.52], [2.6, 9.86, 16.53], [-7.93, 5.61, 16.61], [-3.83, 4.3, 17.94], [-1.74, 11.07, 18.02], [-1.01, 2.14, 18.04], [-6.68, 6.7, 18.17], [1.55, 8.75, 18.26], [-4.64, 13.13, 18.26], [0.49, 10.8, 18.36], [-5.18, 15.36, 18.49], [-4.45, 6.43, 18.5], [-2.35, 13.2, 18.58], [-4.41, 3.14, 19.87], [-8.81, 7.63, 19.93], [-2.13, 10.03, 19.97], [2.63, 9.69, 20.03], [-1.35, 1.37, 20.1], [-7.54, 5.74, 20.1], [-4.11, 7.9, 20.2], [-2.19, 3.59, 20.26], [-5.31, 5.18, 20.29], [-4.84, 16.53, 20.32], [-2.31, 13.16, 21.71], [1.34, 8.87, 21.73], [0.67, 11.13, 21.64], [-2.37, 6.31, 21.89], [-1.56, 10.97, 22.02], [-4.66, 6.54, 22.01], [-6.91, 6.84, 22.03], [-0.7, 2.03, 22.16], [-4.46, 12.99, 22.4], [-0.9, 8.78, 22.34], [-1.31, 14.02, 23.56], [-3.97, 7.87, 23.7], [2.31, 9.64, 23.49], [-5.2, 5.25, 23.81], [1.33, 11.76, 23.68], [-4.91, 16.18, 23.72], [-2.72, 3.41, 23.5], [-0.92, 11.93, 23.85], [-3.46, 14.37, 24.12], [-1.86, 1.33, 23.83], [4.65, 8.66, 46.98], [-7.46, 9.68, 46.12], [-11.53, 8.27, 46.1], [-10.06, 10.26, 46.79], [-4.66, 15.14, 44.47], [4.09, 9.89, 44.51], [-10.39, 11.44, 44.47], [-6.84, 7.77, 44.24], [-9.86, 10.05, 42.26], [-5.27, 16.53, 42.13], [-7.35, 9.27, 42.14], [4.43, 8.54, 42.03], [-6.8, 7.85, 39.97], [-10.46, 11.41, 39.86], [3.96, 9.99, 39.87], [-4.89, 15.08, 39.76], [4.51, 8.57, 37.7], [-7.4, 9.21, 37.6], [-5.36, 16.54, 37.6], [-10.08, 9.97, 37.5], [-4.81, 15.12, 35.43], [3.9, 9.92, 35.33], [1.82, 2.67, 35.33], [-7.03, 7.77, 35.23], [-10.0, 10.0, 33.17], [-5.42, 16.47, 33.06], [-7.5, 9.22, 33.06], [4.28, 8.48, 32.96], [-6.94, 7.77, 30.87], [1.75, 2.55, 30.74], [3.69, 10.08, 30.98], [-4.94, 14.93, 30.81], [4.4, 8.37, 29.13], [-7.55, 9.0, 28.42], [-5.39, 16.69, 28.96], [-10.17, 10.02, 28.29], [-5.4, 15.51, 26.66], [-6.14, 12.91, 26.17], [1.75, 2.86, 26.01], [-7.35, 7.74, 25.92], [-5.66, 11.58, 46.98], [-5.39, 3.85, 46.12], [-3.28, 11.19, 46.1], [-1.81, 13.18, 46.79], [-2.59, 9.3, 44.47], [-6.22, 12.8, 44.51], [-2.14, 14.36, 44.47], [1.41, 10.69, 44.24], [-1.61, 12.97, 42.26], [-3.2, 10.69, 42.13], [0.9, 12.19, 42.14], [-5.88, 11.45, 42.03], [1.45, 10.77, 39.97], [-2.21, 14.32, 39.86], [-6.35, 12.9, 39.87], [-2.83, 9.25, 39.76], [-5.8, 11.48, 37.7], [0.85, 12.12, 37.6], [-3.3, 10.7, 37.6], [-1.83, 12.88, 37.5], [-2.75, 9.28, 35.43], [-6.41, 12.84, 35.33], [-2.3, 14.33, 35.33], [1.22, 10.68, 35.23], [-1.75, 12.92, 33.17], [-3.35, 10.64, 33.06], [0.75, 12.13, 33.06], [-6.03, 11.4, 32.96], [1.19, 10.8, 30.87], [-2.26, 14.16, 30.67], [-6.45, 12.76, 30.72], [-2.97, 9.19, 30.69], [-5.93, 11.34, 28.51], [0.56, 12.3, 28.54], [-3.39, 10.66, 28.53], [-2.13, 12.93, 28.12], [-2.86, 9.13, 26.4], [-4.77, 6.61, 25.54], [-3.06, 14.63, 26.09], [1.3, 10.51, 26.52], [-3.6, 5.74, 46.98], [2.86, 6.77, 46.12], [-1.22, 5.35, 46.1], [0.25, 7.34, 46.79], [-0.53, 3.47, 44.47], [-4.16, 6.97, 44.51], [-0.07, 8.52, 44.47], [-8.9, 13.6, 44.24], [0.46, 7.14, 42.26], [-1.14, 4.86, 42.13], [2.97, 6.35, 42.14], [-3.82, 5.62, 42.03], [-8.86, 13.68, 39.97], [-0.15, 8.49, 39.86], [-4.29, 7.07, 39.87], [-0.76, 3.42, 39.76], [-3.74, 5.65, 37.7], [2.91, 6.29, 37.6], [-1.23, 4.87, 37.6], [0.23, 7.05, 37.5], [-0.68, 3.45, 35.43], [-4.35, 7.01, 35.33], [-0.24, 8.5, 35.33], [3.29, 4.85, 35.23], [0.31, 7.08, 33.17], [-1.29, 4.81, 33.06], [2.82, 6.3, 33.06], [-3.97, 5.57, 32.96], [-8.95, 13.52, 31.02], [-0.3, 8.44, 30.83], [-4.43, 6.99, 30.69], [-0.94, 3.4, 30.65], [-3.95, 5.74, 28.31], [2.84, 6.09, 28.68], [-1.52, 4.75, 28.43], [0.14, 6.8, 28.58], [-0.8, 3.5, 26.16], [3.94, 10.25, 27.31], [-0.42, 8.74, 27.04], [3.39, 4.88, 26.32]], "relaxed_positions_A": [[0.88, 4.3, 6.78], [-8.03, 8.96, 6.98], [-8.52, 11.08, 6.85], [-5.66, 14.73, 7.02], [1.56, 2.26, 7.16], [4.66, 6.6, 7.17], [2.48, 7.08, 7.06], [-3.74, 10.77, 7.36], [-1.24, 4.23, 7.32], [-10.09, 8.77, 7.38], [1.75, 5.41, 8.48], [5.31, 7.93, 8.69], [-7.05, 9.6, 8.77], [-8.29, 14.04, 8.75], [-7.91, 11.79, 8.86], [-1.75, 7.35, 8.77], [-5.69, 12.17, 8.99], [2.13, 3.16, 9.06], [-0.47, 5.47, 9.0], [-4.81, 10.03, 9.09], [-0.74, 8.64, 10.4], [4.43, 6.73, 10.53], [2.1, 6.54, 10.48], [-0.47, 2.34, 10.66], [-1.54, 4.38, 10.74], [-7.74, 8.75, 10.75], [-5.71, 15.17, 10.8], [-8.28, 10.97, 10.98], [-10.62, 10.79, 10.97], [-5.44, 8.83, 11.06], [-1.35, 7.52, 12.34], [-5.7, 12.02, 12.41], [-8.27, 14.39, 12.43], [-0.49, 5.32, 12.51], [1.74, 5.74, 12.58], [-4.45, 10.12, 12.58], [2.08, 3.5, 12.65], [0.86, 7.94, 12.73], [-11.52, 9.57, 12.74], [-7.93, 12.17, 12.82], [3.95, 8.74, 14.15], [-4.83, 13.26, 14.24], [-2.35, 6.8, 14.25], [-8.54, 10.62, 14.38], [-7.73, 15.31, 14.47], [1.55, 2.19, 14.47], [-0.74, 2.5, 14.57], [2.35, 6.32, 14.7], [1.74, 8.61, 14.71], [-7.04, 13.13, 14.79], [-4.45, 9.71, 16.13], [2.24, 3.55, 16.2], [-0.86, 5.19, 16.21], [-11.36, 9.63, 16.3], [-1.74, 7.38, 16.37], [-7.93, 11.76, 16.37], [0.49, 7.81, 16.44], [5.18, 7.49, 16.52], [-6.68, 9.86, 16.53], [1.35, 5.61, 16.61], [-6.93, 13.05, 17.94], [1.35, 2.32, 18.02], [-4.1, 10.89, 18.04], [2.6, 6.7, 18.17], [-7.73, 8.75, 18.26], [-1.55, 4.38, 18.26], [-8.79, 10.8, 18.36], [-2.08, 6.61, 18.49], [-7.54, 15.18, 18.5], [0.74, 4.45, 18.58], [-7.55, 11.92, 19.93], [0.47, 7.63, 19.98], [-11.35, 9.98, 20.0], [-6.66, 9.7, 20.03], [-4.46, 10.15, 20.18], [1.77, 5.74, 20.14], [5.22, 7.88, 20.2], [-5.31, 12.34, 20.41], [-8.42, 13.98, 20.26], [-1.76, 7.83, 20.36], [1.02, 4.3, 21.78], [-7.88, 8.84, 21.74], [-8.59, 11.09, 21.75], [-5.41, 15.0, 22.06], [-10.83, 10.87, 22.06], [4.63, 6.62, 22.08], [2.36, 6.88, 22.13], [-3.87, 10.71, 22.38], [-1.3, 4.33, 22.29], [-10.09, 8.7, 22.4], [1.85, 5.27, 23.61], [5.42, 8.13, 23.61], [-6.78, 9.7, 23.41], [-8.27, 13.64, 23.27], [-7.95, 11.6, 23.83], [-1.71, 7.41, 23.82], [-5.68, 12.08, 24.34], [-10.26, 11.52, 24.22], [-0.29, 5.8, 23.88], [-4.83, 9.92, 24.15], [-2.22, 13.05, 6.78], [1.25, 8.96, 6.98], [0.76, 11.08, 6.85], [-2.57, 5.98, 7.02], [-1.53, 11.01, 7.16], [-4.62, 6.6, 7.17], [-6.8, 7.08, 7.06], [-0.64, 2.02, 7.36], [-4.33, 12.98, 7.32], [-0.81, 8.77, 7.38], [-7.53, 5.41, 8.48], [-3.97, 7.93, 8.69], [2.23, 9.6, 8.77], [-5.19, 5.29, 8.75], [1.38, 11.79, 8.86], [-4.84, 16.1, 8.77], [-2.6, 3.42, 8.99], [-0.96, 11.91, 9.06], [-3.56, 14.22, 9.0], [-1.72, 1.28, 9.09], [-10.02, 8.64, 10.4], [-4.85, 6.73, 10.53], [-7.18, 6.54, 10.48], [-3.56, 11.09, 10.66], [-4.63, 13.13, 10.74], [1.54, 8.75, 10.75], [-2.62, 6.42, 10.8], [1.0, 10.97, 10.98], [-1.34, 10.79, 10.97], [3.84, 8.83, 11.06], [-10.63, 7.52, 12.34], [-2.6, 3.27, 12.41], [-5.18, 5.64, 12.43], [-3.58, 14.07, 12.51], [-7.54, 5.74, 12.58], [-1.35, 1.37, 12.58], [-1.01, 12.25, 12.65], [-8.43, 7.94, 12.73], [-2.24, 9.57, 12.74], [-4.83, 3.42, 12.82], [-5.33, 8.74, 14.15], [-1.74, 4.51, 14.24], [-5.45, 15.55, 14.25], [0.74, 10.62, 14.38], [-4.64, 6.56, 14.47], [-1.55, 10.94, 14.47], [-3.83, 11.25, 14.57], [-6.93, 6.32, 14.7], [-7.54, 8.61, 14.71], [-3.95, 4.38, 14.79], [-1.35, 0.96, 16.13], [-0.86, 12.3, 16.2], [-3.95, 13.94, 16.21], [-2.08, 9.63, 16.3], [-4.83, 16.13, 16.37], [1.35, 11.76, 16.37], [-8.79, 7.81, 16.44], [-4.1, 7.49, 16.52], [2.6, 9.86, 16.53], [-7.93, 5.61, 16.61], [-3.83, 4.3, 17.94], [-1.74, 11.07, 18.02], [-1.01, 2.14, 18.04], [-6.68, 6.7, 18.17], [1.55, 8.75, 18.26], [-4.64, 13.13, 18.26], [0.49, 10.8, 18.36], [-5.18, 15.36, 18.49], [-4.45, 6.43, 18.5], [-2.35, 13.2, 18.58], [-4.41, 3.14, 19.91], [-8.8, 7.61, 19.95], [-2.12, 10.03, 20.01], [2.62, 9.69, 20.07], [-1.35, 1.38, 20.15], [-7.54, 5.72, 20.14], [-4.12, 7.89, 20.25], [-2.19, 3.6, 20.3], [-5.32, 5.18, 20.32], [-4.84, 16.52, 20.37], [-2.33, 13.17, 21.79], [1.34, 8.88, 21.79], [0.68, 11.15, 21.72], [-2.36, 6.34, 21.97], [-1.57, 10.98, 22.08], [-4.66, 6.54, 22.08], [-6.92, 6.83, 22.1], [-0.72, 2.02, 22.24], [-4.49, 12.98, 22.5], [-0.89, 8.79, 22.4], [-1.33, 14.03, 23.67], [-3.96, 7.85, 23.82], [2.33, 9.63, 23.58], [-5.21, 5.26, 23.92], [1.32, 11.75, 23.79], [-4.89, 16.2, 23.83], [-2.71, 3.43, 23.63], [-0.95, 11.91, 23.96], [-3.49, 14.35, 24.27], [-1.84, 1.34, 23.99], [4.63, 8.66, 47.12], [-7.47, 9.69, 46.26], [-11.55, 8.27, 46.24], [-10.08, 10.26, 46.94], [-4.67, 15.14, 44.62], [4.07, 9.89, 44.66], [-10.4, 11.45, 44.62], [-6.86, 7.78, 44.39], [-9.87, 10.06, 42.41], [-5.28, 16.53, 42.28], [-7.36, 9.27, 42.28], [4.41, 8.54, 42.18], [-6.82, 7.86, 40.12], [-10.48, 11.41, 40.01], [3.94, 9.99, 40.02], [-4.91, 15.09, 39.91], [4.49, 8.57, 37.85], [-7.42, 9.21, 37.74], [-5.38, 16.54, 37.75], [-10.1, 9.97, 37.64], [-4.83, 15.12, 35.58], [3.88, 9.93, 35.48], [1.8, 2.67, 35.48], [-7.04, 7.77, 35.38], [-10.02, 10.0, 33.31], [-5.43, 16.48, 33.21], [-7.51, 9.22, 33.21], [4.26, 8.49, 33.11], [-6.94, 7.78, 31.01], [1.75, 2.56, 30.87], [3.67, 10.07, 31.11], [-4.93, 14.93, 30.97], [4.42, 8.39, 29.26], [-7.54, 9.02, 28.57], [-5.36, 16.7, 29.12], [-10.16, 10.05, 28.43], [-5.4, 15.55, 26.82], [-6.13, 12.96, 26.29], [1.73, 2.91, 26.14], [-7.34, 7.75, 26.07], [-5.68, 11.58, 47.12], [-5.41, 3.86, 46.26], [-3.3, 11.19, 46.24], [-1.83, 13.18, 46.94], [-2.61, 9.31, 44.62], [-6.24, 12.81, 44.66], [-2.15, 14.36, 44.62], [1.39, 10.69, 44.39], [-1.62, 12.98, 42.41], [-3.22, 10.7, 42.28], [0.89, 12.19, 42.28], [-5.9, 11.46, 42.18], [1.43, 10.77, 40.12], [-2.23, 14.33, 40.01], [-6.37, 12.91, 40.02], [-2.84, 9.26, 39.91], [-5.82, 11.49, 37.85], [0.83, 12.13, 37.74], [-3.31, 10.71, 37.75], [-1.85, 12.89, 37.64], [-2.77, 9.29, 35.58], [-6.43, 12.84, 35.48], [-2.32, 14.34, 35.48], [1.21, 10.69, 35.38], [-1.77, 12.92, 33.31], [-3.37, 10.64, 33.21], [0.74, 12.14, 33.21], [-6.05, 11.4, 33.11], [1.18, 10.83, 31.0], [-2.24, 14.16, 30.8], [-6.45, 12.77, 30.85], [-2.97, 9.2, 30.84], [-5.92, 11.36, 28.63], [0.58, 12.29, 28.63], [-3.39, 10.67, 28.67], [-2.12, 12.94, 28.25], [-2.81, 9.16, 26.55], [-4.76, 6.63, 25.62], [-3.08, 14.65, 26.22], [1.33, 10.46, 26.64], [-3.62, 5.75, 47.12], [2.84, 6.77, 46.26], [-1.23, 5.36, 46.24], [0.24, 7.35, 46.94], [-0.55, 3.48, 44.62], [-4.18, 6.97, 44.66], [-0.09, 8.53, 44.62], [-8.92, 13.61, 44.39], [0.44, 7.14, 42.41], [-1.16, 4.86, 42.28], [2.95, 6.36, 42.28], [-3.84, 5.62, 42.18], [-8.88, 13.69, 40.12], [-0.17, 8.5, 40.01], [-4.31, 7.07, 40.02], [-0.78, 3.42, 39.91], [-3.76, 5.65, 37.85], [2.89, 6.29, 37.74], [-1.25, 4.87, 37.75], [0.21, 7.05, 37.64], [-0.7, 3.45, 35.58], [-4.37, 7.01, 35.48], [-0.26, 8.51, 35.48], [3.27, 4.85, 35.38], [0.29, 7.09, 33.31], [-1.31, 4.81, 33.21], [2.8, 6.3, 33.21], [-3.99, 5.57, 33.11], [-8.95, 13.53, 31.17], [-0.3, 8.46, 30.97], [-4.43, 6.99, 30.82], [-0.95, 3.39, 30.82], [-3.96, 5.76, 28.43], [2.87, 6.1, 28.83], [-1.53, 4.75, 28.61], [0.16, 6.78, 28.75], [-0.81, 3.55, 26.33], [3.96, 10.31, 27.49], [-0.41, 8.74, 27.25], [3.4, 4.9, 26.46]], "largest_force_eV_per_A": 0.039}, "run_times": ["structure search with the learned potential PET-MAD and D3 (320 atoms): 1,450 s on 16 vCPUs (AMD EPYC).", "r²SCAN+rVV10 potentials and edges of a bulk crystal in our DFT code (40 atoms): 15 s on 16 vCPUs (AMD EPYC).", "HSE06 band edges of a bulk crystal in our DFT code (40 atoms): 206 s on 60 vCPUs (AMD EPYC).", "r²SCAN+rVV10 potentials and edges of a bulk crystal in our DFT code (4 atoms): 5 s on 16 vCPUs (AMD EPYC).", "HSE06 band edges of a bulk crystal in our DFT code (4 atoms): 8 s on 16 vCPUs (AMD EPYC).", "r²SCAN+rVV10 relaxation of a slab in our DFT code, 2 runs (320 atoms): 11,147 to 12,185 s each on 60 vCPUs (AMD EPYC, Intel Xeon).", "r²SCAN+rVV10 single point of a slab in our DFT code, 2 runs (320 atoms): 3,522 to 5,186 s each on 60 vCPUs (AMD EPYC, Intel Xeon).", "r²SCAN+rVV10 relaxation of a slab in our DFT code, 2 runs (200 atoms): 1,254 to 2,245 s each on 16 vCPUs (AMD EPYC, Intel Xeon).", "r²SCAN+rVV10 single point of a slab in our DFT code, 2 runs (200 atoms): 365 to 438 s each on 16 vCPUs (AMD EPYC).", "r²SCAN+rVV10 relaxation of a slab in our DFT code (120 atoms): 167 s on 16 vCPUs (AMD EPYC).", "r²SCAN+rVV10 single point of a slab in our DFT code (120 atoms): 200 s on 16 vCPUs (Intel Xeon)."]}